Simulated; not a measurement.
{"formula": "Sc7Te", "space_group": "Cmcm", "property": "surface energy and work function", "of": {"face": "(0 2 1)", "termination": "Te, with Sc at 0.14 Å beneath it as cut"}, "method": {"name": "r²SCAN on a slab", "program": "dft"}, "notes": ["The cut breaks 24.0 Sc–Sc (3.09 to 3.36 Å) and 11.3 Sc–Te (3.04 to 3.05 Å) bonds per nm², for the two new faces together.", "The slab is bare and stoichiometric. A learned potential (PET-OMat) chose its cut and starting positions, from which r²SCAN relaxed it.", "The values leave out spin–orbit coupling."], "caution": "Some of these results are doubtful; see the notes after them.", "values": {"surface_energy_J_per_m2": null, "work_function_eV": null}, "structure": {"cell": {"a": 3.613, "b": 11.558, "c": 18.695}, "sites": [["Sc", "4c", 0, 0.0636, 0.25], ["Sc", "8f", 0, 0.1436, 0.0137], ["Sc", "8f", 0, 0.2539, 0.6447], ["Sc", "8f", 0, 0.4812, 0.1076], ["Te", "4c", 0, 0.3526, 0.25]], "relaxed_in": "r²SCAN", "starting_structure": "a guess, made by putting other elements into another crystal's structure, and relaxing or resizing it with learned potentials", "slab": {"atoms": 64, "thickness_A": 11.0, "surface_cell": {"a": 3.61, "b": 39.14, "gamma": 90.0}}}, "ground_state": {"method": "r²SCAN", "program": "dft", "energy_above_hull_meV_per_atom": 22, "magnetic_order": "antiferromagnetic", "kind_of_order_is_decided_in_this_method": false}, "notes_on_the_results": {"notes": ["More than 3.5 Å below the face, neighbouring atoms move 0.7 Å against each other as the slab relaxes, so it may no longer be a piece of this crystal. So its figures are unreliable, and none is given as a value.", "The remaining notes are on the crystal's structure and ground state.", "The magnetic order is undecided, since the lowest states are too close to rank with confidence. DFT often gives a metal weak moments that the real one lacks, so this one's may not be real."], "on_the_method": {"known_error": "None applies, since it gives no value."}}, "run_times": {"this_property": ["The learned potential PET-OMat, first guess at the structure, which DFT may not use (32 atoms): 10 s on 4 vCPUs (AMD EPYC).", "The learned potential PET-OMat, screening and relaxations of candidate slabs, 4 runs: from 8 s (at most 120 atoms) to 3.1 min (at most 96 atoms, 7 faces) on 16 vCPUs, summing to 5.3 min.", "r²SCAN relaxation in a fixed cell, 5 runs (spin-polarised, cell with vacuum): from 2.8 min (32 atoms, 20 k-points, 5 steps) to 8.8 min (64 atoms, 10 k-points, 13 steps) on 16 vCPUs (AMD EPYC), summing to 25 min.", "r²SCAN single point, 8 runs (spin-polarised): from 2.5 min (32 atoms, 45 k-points, cell with vacuum) to 12 min (64 atoms, 30 k-points, cell with vacuum) on 16 vCPUs (AMD EPYC), summing to 40 min.", "Together these used 19 vCPU-hours.", "These runs were for 5 cuts of its faces together."]}}